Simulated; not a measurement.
{"series": "Local modes of B_Si–Pt_Si in silicon, by charge", "what_changes": "the charge", "about": "These values are gathered from the members' own records, and the series may have further members that aren't given here. A pair of members is compared in the methods that have both. The methods disagree on it if two put it in opposite orders, each by more than any stated margin, and it's otherwise too close to tell if one is within that margin. Signs are counted likewise. A percentage is null where the mean size is within the margin. Agreement between methods doesn't show that they're right.", "quantities": [{"quantity": "the harmonic wavenumber of the highest local vibrational mode of the defect's light atoms and their neighbours, in cm⁻¹", "methods_and_checks": ["Plane-wave PAW DFT in VASP, by finite displacements, in cells of 64 to 224 sites. Each method relaxes the defect itself, on one fixed lattice. A mode counts as local only outside the host's phonon bands, so a defect with none may still vibrate faster than one whose mode lies in a gap between them. Another method's value is for the mode that is highest in r²SCAN, though it may not be that method's own highest. It's r²SCAN's value times their ratio, which may be from a smaller cell or fewer k-points. A small v is a vacancy. For modes of heavier atoms, r²SCAN passed a check against 45 measured lines in semiconductors, with none in an oxide. It found no mode for one. Its harmonic values of the rest were 2.0% off on average and 9% at worst, and its changes between defects in one host were 8% off, with the right sign in 269 of the 270 that were over 3%. HSE06 was about 2% off, and PBEsol and RPBE 3 to 4% too low."], "members": [{"member": "-1", "note": "In r²SCAN it lies 32% above the host's phonon bands. The light atom with the largest share is B (82%), which is nearest to Si at 2.01 Å and Si at 2.09 Å.", "r²SCAN": 688.0, "HSE06": 705.0, "PBEsol": 686.0, "RPBE": 687.0}, {"member": "0", "note": "In r²SCAN it lies 18% above the host's phonon bands. The light atom with the largest share is B (77%), which is nearest to Si at 2.05 Å and Si at 2.08 Å.", "r²SCAN": 613.0, "HSE06": 633.0, "PBEsol": 620.0, "RPBE": 622.0}, {"member": "+1", "note": "In r²SCAN it lies 15% above the host's phonon bands. The light atom with the largest share is B (78%), which is nearest to Si at 2.08 Å and Si at 2.08 Å.", "r²SCAN": 599.0, "HSE06": 616.0, "PBEsol": 604.0, "RPBE": 608.0}], "agreement": {"margin": 10.0, "all methods": {"on_each_member's_sign": {"agree": 3, "disagree": 0}, "on_each_pair's_order": {"agree": 3, "disagree": 0}}, "HSE06 against r²SCAN": {"on_each_member's_sign": {"agree": 3, "disagree": 0}, "on_each_pair's_order": {"agree": 3, "disagree": 0}, "mean_difference": 18.0, "mean_absolute_difference_as_percent_of_the_mean_size": 2.8, "mean_absolute_difference_in_changes_between_members_as_percent_of_their_mean_size": 3.4}, "PBEsol against r²SCAN": {"on_each_member's_sign": {"agree": 3, "disagree": 0}, "on_each_pair's_order": {"agree": 3, "disagree": 0}, "mean_difference": 3.33, "mean_absolute_difference_as_percent_of_the_mean_size": 0.7, "mean_absolute_difference_in_changes_between_members_as_percent_of_their_mean_size": 10.1}, "RPBE against r²SCAN": {"on_each_member's_sign": {"agree": 3, "disagree": 0}, "on_each_pair's_order": {"agree": 3, "disagree": 0}, "mean_difference": 5.67, "mean_absolute_difference_as_percent_of_the_mean_size": 1.0, "mean_absolute_difference_in_changes_between_members_as_percent_of_their_mean_size": 11.2}}}]}